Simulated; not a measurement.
{"formula": "Y7SbP5", "space_group": "Cmcm", "property": "Bader charges", "method": {"name": "r²SCAN+rVV10, with Bader's analysis of the density", "program": "our DFT code", "known_error": "In our tests on over 100 crystals, our DFT code's and VASP's mean charges of an element differed by 0.01 e in the median, and by about 0.3 e at most, in perchlorates, where our DFT code's match a calculation with all the electrons."}, "notes": ["Sites are numbered by element in the order of the structure's list, and are given only where an element's atoms differ by 0.05 e or more.", "A Bader charge is not an oxidation state: in a salt it's usually smaller, and in an alloy it also counts how the atoms share the space.", "Our own script averages the atoms' charges, and gives any maximum of the density on a bond between two like atoms of a non-metal or metalloid to those atoms.", "Electrons between the atoms, as in an electride, count as an atom's unless the density has a maximum there.", "The values leave out spin–orbit coupling."], "caution": "The crystal's structure or ground state is in some doubt; see the notes after the results.", "values": {"mean_charges_e": {"Y": 1.69, "Sb": -1.94, "P": -1.98}, "charges_of_unlike_sites_e": {"Y1": 1.53, "Y2": 1.79, "Y3": 1.55, "Y4": 1.81, "P1": -1.92, "P2": -1.96, "P3": -2.01}, "mean_basin_volumes_Å3": {"Y": 16.8, "Sb": 44.5, "P": 31.0}}, "structure": {"cell": {"a": 4.044, "b": 13.228, "c": 23.719}, "sites": [["Y", "4c", 0, 0.4703, 0.25], ["Y", "8f", 0, 0.0914, 0.6043], ["Y", "8f", 0, 0.1744, 0.1722], ["Y", "8f", 0, 0.3639, 0.5345], ["Sb", "4c", 0, 0.7974, 0.25], ["P", "4a", 0, 0, 0], ["P", "8f", 0, 0.2723, 0.0726], ["P", "8f", 0, 0.4577, 0.6426]], "relaxed_in": "r²SCAN+rVV10", "starting_structure": "a guess, made by putting other elements into another crystal's structure, and relaxing or resizing it with learned potentials"}, "ground_state": {"method": "r²SCAN+rVV10", "program": "our DFT code", "energy_above_hull_meV_per_atom": 0, "magnetic_order": "ferromagnetic", "kind_of_order_is_decided_in_this_method": false}, "notes_on_the_results": {"notes": ["The remaining notes are on the crystal's structure and ground state.", "The magnetic order is undecided, since a rougher run with opposed spins, which are slight within the atomic spheres, ended near or below parallel spins and wasn't followed up. DFT often gives a metal weak moments that the real one lacks, so this one's may not be real."]}, "run_times": {"this_property": ["Our DFT code, r²SCAN+rVV10 single point with Bader charges, 2 runs (26 atoms, 160 k-points, spin-polarised): 2.4 to 2.7 min each on 16 vCPUs (AMD EPYC)."]}}